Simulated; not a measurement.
{"series": "Adsorption of the hydrides of Si, P, S and Cl on chlorinated monoclinic HfO₂(-111), with 2.3 terminal Cl and 6.9 bridging Cl per nm²", "what_changes": "the element", "about": "These values are gathered from the members' own records, and the series may have further members that aren't given here. A pair of members is compared in the methods that have both. The methods disagree on it if two put it in opposite orders, each by more than any stated margin, and it's otherwise too close to tell if one is within that margin. Signs are counted likewise. A percentage is null where the mean size is within the margin. Agreement between methods doesn't show that they're right.", "quantities": [{"quantity": "adsorption energy, in eV", "methods_and_checks": ["Plane-wave PAW DFT, with one adsorbate in a periodic slab's cell. A learned potential proposed the poses, r²SCAN+rVV10 relaxed the best, and the other functionals took its lowest structure, which they relaxed again on metals and left as it was elsewhere, so another form may be lower in them. Each value is for the lowest structure found in which the adsorbate stays whole, counted from the clean slab and the free adsorbate, and is negative for binding. A member that reacted in every start, or in effect in its lowest structure, is missing. Reactions weren't searched for and no barrier was calculated, so a member with no remark on a lower product may be only metastable too. Members can also differ in their cell, as each one's coverage shows, and unlike surfaces in their slab's thickness and in how fully they're ended."], "members": [{"member": "SiH4", "note": "0.8 per nm²; no bond to the surface; its class is unchecked against measurements", "r²SCAN+rVV10": -0.18, "rev-vdW-DF2": -0.18, "RPBE-D3": -0.2, "HSE06-D3": -0.27, "ωB97M-V": -0.23}, {"member": "PH3", "note": "0.8 per nm²; no bond to the surface; its class is unchecked against measurements", "r²SCAN+rVV10": -0.23, "rev-vdW-DF2": -0.22, "RPBE-D3": -0.22, "HSE06-D3": -0.32, "ωB97M-V": -0.27}, {"member": "H2S", "note": "0.8 per nm²; no bond to the surface; its class is unchecked against measurements", "r²SCAN+rVV10": -0.25, "rev-vdW-DF2": -0.23, "RPBE-D3": -0.24, "HSE06-D3": -0.32, "ωB97M-V": -0.27}, {"member": "HCl", "note": "0.8 per nm²; hydrogen-bonded; its class is unchecked against measurements", "r²SCAN+rVV10": -0.28, "rev-vdW-DF2": -0.26, "RPBE-D3": -0.25, "HSE06-D3": -0.32, "ωB97M-V": -0.28}], "agreement": {"margin": 0.05, "all methods": {"on_each_member's_sign": {"agree": 4, "disagree": 0}, "on_each_pair's_order": {"agree": 0, "disagree": 0, "too_close_to_tell": 6}}, "rev-vdW-DF2 against r²SCAN+rVV10": {"on_each_member's_sign": {"agree": 4, "disagree": 0}, "on_each_pair's_order": {"agree": 1, "disagree": 0, "too_close_to_tell": 5}, "mean_difference": 0.0125, "mean_absolute_difference_as_percent_of_the_mean_size": 5.3, "mean_absolute_difference_in_changes_between_members_as_percent_of_their_mean_size": 21.9}, "RPBE-D3 against r²SCAN+rVV10": {"on_each_member's_sign": {"agree": 4, "disagree": 0}, "on_each_pair's_order": {"agree": 0, "disagree": 0, "too_close_to_tell": 6}, "mean_difference": 0.0075, "mean_absolute_difference_as_percent_of_the_mean_size": 7.4, "mean_absolute_difference_in_changes_between_members_as_percent_of_their_mean_size": 46.9}, "HSE06-D3 against r²SCAN+rVV10": {"on_each_member's_sign": {"agree": 4, "disagree": 0}, "on_each_pair's_order": {"agree": 0, "disagree": 0, "too_close_to_tell": 6}, "mean_difference": -0.0725, "mean_absolute_difference_as_percent_of_the_mean_size": 30.9, "mean_absolute_difference_in_changes_between_members_as_percent_of_their_mean_size": 53.1}, "ωB97M-V against r²SCAN+rVV10": {"on_each_member's_sign": {"agree": 4, "disagree": 0}, "on_each_pair's_order": {"agree": 0, "disagree": 0, "too_close_to_tell": 6}, "mean_difference": -0.0275, "mean_absolute_difference_as_percent_of_the_mean_size": 11.7, "mean_absolute_difference_in_changes_between_members_as_percent_of_their_mean_size": 53.1}}}]}